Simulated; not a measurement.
{"formula": "Ti5TaRh6", "space_group": "Immm", "property": "Bader charges", "method": {"name": "r²SCAN, with Bader's analysis of the density", "program": "our DFT code", "known_error": "In our tests on over 100 crystals, our DFT code's and VASP's mean charges of an element differed by 0.01 e in the median, and by about 0.3 e at most, in perchlorates, where our DFT code's match a calculation with all the electrons."}, "notes": ["Sites are numbered by element in the order of the structure's list, and are given only where an element's atoms differ by 0.05 e or more.", "A Bader charge is not an oxidation state: in a salt it's usually smaller, and in an alloy it also counts how the atoms share the space.", "Our own script averages the atoms' charges, and gives any maximum of the density on a bond between two like atoms of a non-metal or metalloid to those atoms.", "Electrons between the atoms, as in an electride, count as an atom's unless the density has a maximum there.", "The values leave out spin–orbit coupling."], "caution": "The crystal's structure or ground state is in some doubt; see the notes after the results.", "structure": {"cell": {"a": 4.202, "b": 6.944, "c": 12.194}, "sites": [["Ti", "2a", 0, 0, 0], ["Ti", "4i", 0, 0, 0.3552], ["Ti", "4j", 0.5, 0, 0.1857], ["Ta", "2d", 0.5, 0, 0.5], ["Rh", "4h", 0, 0.287, 0.5], ["Rh", "8l", 0, 0.2263, 0.1675]], "relaxed_in": "r²SCAN", "starting_structure": "a guess, made by putting other elements into another crystal's structure, and relaxing or resizing it with learned potentials"}, "values": {"mean_charges_e": {"Ti": 1.43, "Ta": 0.78, "Rh": -1.32}, "charges_of_unlike_sites_e": {"Ti1": 1.5, "Ti2": 1.34, "Ti3": 1.48, "Rh1": -1.28, "Rh2": -1.34}, "mean_basin_volumes_Å3": {"Ti": 9.4, "Ta": 15.3, "Rh": 19.2}}, "ground_state": {"method": "r²SCAN", "program": "our DFT code", "energy_above_hull_meV_per_atom": 0, "magnetic_order": "antiferromagnetic"}, "notes_on_the_results": {"notes": ["The remaining notes are on the crystal's structure and ground state.", "Only some starts reach its moments, and DFT often gives such a metal moments that the real one lacks, so this one's may not be real."]}, "run_times": {"this_property": ["Our DFT code, r²SCAN single point with Bader charges (12 atoms, 480 k-points, spin-polarised): 86 s on 16 vCPUs (AMD EPYC)."]}}